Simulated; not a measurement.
{"property": "nucleation of a metal on a surface: a small cluster, flat against heaped", "metal": "W", "atoms": 2, "substrate": "α-cristobalite SiO₂(101) with 4.9 NH₂ per nm²", "series": ["W clusters on α-cristobalite SiO₂(101) with 4.9 NH₂ per nm², by the number of atoms", "Clusters of 2 atoms on α-cristobalite SiO₂(101) with 4.9 NH₂ per nm², by the metal", "Clusters of 2 W atoms, by the substrate"], "slab": "The slab was cut from the bulk crystal, with two sheets of tetrahedra. Its lowest layers are held at the bulk's places, and their cut bonds are capped with H. Its top was annealed with the learned potential PET-MAD-S 1.6, and r²SCAN+rVV10 then chose among several forms. Its cell has 120 atoms. Its top sheet keeps the crystal's tilts. So a structure in which the slab's atoms have moved far can count some of that gain as binding.", "method": "Plane-wave PAW DFT, with a dipole correction, a 2×2 k-mesh and 0.03 eV of Gaussian smearing, from which the energies are extrapolated to none. r²SCAN+rVV10 (cutoff 570 eV) chose the structures. PBEsol (510 eV) and rev-vdW-DF2 (510 eV) relaxed those again wherever they give a value, with no wider search. All are on r²SCAN+rVV10's lattice. HSE06+D3(BJ) (510 eV) gives single points on r²SCAN+rVV10's structures. In the DFT code each final energy had a search for lower electronic states with collinear spins, which doesn't try every magnetic order. There is no spin–orbit, zero-point or thermal term, and no vibrations were calculated. The free atom is in each method's lowest state, which needn't be the real atom's.", "search": "The learned potentials PET-MAD-S v1.6.0 and PET-OMat-S v1.0.0 (with D3) and a third one relaxed 350 random, grown and altered starts, and any that split or came within 4.3 Å of its periodic image was dropped. r²SCAN+rVV10 at 450 eV on a 1×1 k-mesh shifted off Γ began to relax 17 of their low structures, and went on with 7, of which 5 had the full settings. A potential also chose some of the relaxations' steps, but every structure here ends on DFT's own forces (at most 0.06 eV/Å, or 0.08 in the other relaxed methods).", "definitions": "A cluster is heaped if an atom sits on top of others, or stands over 1.2 Å above one and clearly further from the slab, so an upright one counts. Any other is called flat, and can be tilted, puckered or even three-dimensional. Either may be a saddle. One under which a bond of the slab has parted counts apart, as reacted. Reactions, alloying and defects weren't searched for. But for their difference, the energies are of the lower of flat and heaped, and a positive binding is a gain.", "known_errors": "This method missed our own marks against measurements. In r²SCAN+rVV10, dimers' binding on metals had a median error of 47% (0.09 eV; always guessing the measured median gives 34%), too strong in 6 of 14, with the right sign in 10 of 11 changes over 0.1 eV. Lone atoms' binding, nearly all on metals, had a median error of 26% (0.53 eV; always guessing the measured median gives 15%), too strong in 21 of 26, with the right sign in 48 of 62 changes over 0.1 eV. Whether the flat cluster of six is the lower gave the observed wetting in 50 of 59 pairs, and wrongly said 'wets' in 9 and 'does not wet' in 0, while guessing that metals alone are wetted gets 50. No nitride, silica or passivated face was among these. A search of twice the effort from another seed, on 25 random pairs of this sort, ended over 0.1 eV lower for 8 of 129 structures and as much higher for 1 (by at most 1.2 eV, or 11% of that one's binding against free atoms). It found 6 forms that the first hadn't, and missed 3. With a denser mesh (and a metal one layer thicker) or a wider sheet, the binding per atom of 12 clusters of four against free atoms moved by at most 0.09 eV (2%). Heaped less flat moved by at most 0.11 eV (10% of its mean size), but for one case whose new search missed the lowest heap, by 2.0 eV.", "doubts": ["Some of these results are doubtful; see the notes after them."], "note": "Its flat form's atoms differ in height by 0.9 Å, so that form isn't a level layer.", "energies_eV": {"heaped less flat, for the whole cluster (positive if flat is lower)": {"r²SCAN+rVV10": -0.01, "PBEsol": 0.06, "rev-vdW-DF2": -0.01, "HSE06+D3(BJ)": -0.15}, "binding per atom, against lone adatoms": {"r²SCAN+rVV10": 1.91, "PBEsol": 2.46, "rev-vdW-DF2": 2.31, "HSE06+D3(BJ)": 1.76}, "binding of the last atom, against a lone adatom": {"r²SCAN+rVV10": 3.82, "PBEsol": 4.93, "rev-vdW-DF2": 4.62, "HSE06+D3(BJ)": 3.51}, "energy per atom over the bulk metal": {"r²SCAN+rVV10": 5.5, "PBEsol": 5.41, "rev-vdW-DF2": 5.19}, "binding per atom, against free atoms": {"r²SCAN+rVV10": 2.85, "PBEsol": 3.73, "rev-vdW-DF2": 3.54, "HSE06+D3(BJ)": 2.77}}, "agreement_on_the_sign": {"heaped less flat, for the whole cluster (positive if flat is lower)": "the methods disagree", "binding per atom, against lone adatoms": "all 4 methods agree"}, "reacted_over_the_lowest_intact_in_r²SCAN+rVV10_eV": -1.41, "structures_in_r²SCAN+rVV10": {"surface_cell_ang": [[12.86, 0.0], [-2.05, 12.69]], "flat": {"shape": "a line", "raised_atoms": 0, "distances_between_neighbours_ang": [2.12], "each_atom's_nearest_in_the_slab_ang": ["N 2.23, N 2.25, H 2.45", "N 2.28, H 2.62"], "heights_over_the_clean_slab's_highest_atom_but_H_ang": [0.35, 1.23], "largest_move_of_a_slab_atom_but_H_ang": 0.58, "bader_charge_e": 0.05, "atoms'_Hirshfeld_moments_muB": [-0.9, 1.0], "moment_of_the_cell_muB": 0.0, "highest_filled_and_lowest_empty_level_on_the_mesh_from_the_vacuum_eV": [-2.77, -1.64], "binding_within_the_cluster_lifted_off_and_frozen_eV": 3.79, "binding_of_that_frozen_cluster_to_the_slab_eV": 1.89, "distance_to_its_periodic_image_ang": 11.0, "atoms_from_its_middle_ang": ["W 0.96 -0.08 -0.44", "W -0.96 0.08 0.44"], "nearest_slab_atoms_ang": ["N 1.61 2.05 -0.59", "N 1.45 -2.20 -1.01", "N -2.48 0.96 -1.02", "H 0.77 2.33 -0.07", "H 0.72 -2.69 -0.49", "H -2.30 1.95 -0.81", "H 2.34 -2.41 -0.56", "H -3.41 0.75 -0.68", "H 2.44 2.28 -0.05", "Si 1.68 2.52 -2.26", "O 1.89 1.33 -3.35"]}, "heaped": {"shape": "a line", "raised_atoms": 1, "distances_between_neighbours_ang": [2.13], "each_atom's_nearest_in_the_slab_ang": ["H 2.86, H 3.29", "N 2.24, N 2.25"], "heights_over_the_clean_slab's_highest_atom_but_H_ang": [2.56, 0.58], "largest_move_of_a_slab_atom_but_H_ang": 0.51, "bader_charge_e": -0.03, "atoms'_Hirshfeld_moments_muB": [1.8, -1.6], "moment_of_the_cell_muB": 0.0, "highest_filled_and_lowest_empty_level_on_the_mesh_from_the_vacuum_eV": [-3.07, -1.91], "binding_within_the_cluster_lifted_off_and_frozen_eV": 3.78, "binding_of_that_frozen_cluster_to_the_slab_eV": 1.92, "distance_to_its_periodic_image_ang": 12.2, "atoms_from_its_middle_ang": ["W 0.39 -0.03 0.99", "W -0.39 0.03 -0.99"], "nearest_slab_atoms_ang": ["N -0.83 2.17 -1.48", "N -0.39 -2.08 -1.77", "H 0.52 -2.40 -1.43", "H -0.34 2.66 -0.74", "H -1.83 2.25 -1.32", "H -1.09 -2.57 -1.23", "H 2.29 -0.89 -0.97"]}, "reacted": {"shape": "a line", "distances_between_neighbours_ang": [2.17], "each_atom's_nearest_in_the_slab_ang": ["N 2.21, N 2.28, N 2.47", "H 1.78, N 2.28"], "heights_over_the_clean_slab's_highest_atom_but_H_ang": [-0.05, 1.11], "slab_bonds_parted": {"H–N": 1}, "largest_move_of_a_slab_atom_but_H_ang": 0.5, "bader_charge_e": 1.16, "atoms'_Hirshfeld_moments_muB": [-1.6, 1.9], "moment_of_the_cell_muB": 0.0, "highest_filled_and_lowest_empty_level_on_the_mesh_from_the_vacuum_eV": [-3.23, -1.51], "distance_to_its_periodic_image_ang": 11.2, "atoms_from_its_middle_ang": ["W 0.87 0.28 -0.58", "W -0.87 -0.28 0.58"], "nearest_slab_atoms_ang": ["H -0.81 -1.84 1.44", "N -0.95 1.52 -0.83", "N 2.42 -1.38 -0.81", "N 2.17 2.39 -0.48", "H 2.02 -2.04 -0.15", "O -0.46 -0.02 -2.94", "H 1.53 2.94 0.09", "H -1.03 2.47 -0.48", "H 3.38 -1.20 -0.52", "H 2.99 2.20 0.08", "Si -1.35 1.27 -2.46", "Si 2.35 -1.94 -2.47", "O -1.66 -2.31 -2.03"]}}, "states_in_HSE06+D3(BJ)": {"flat": {"moment_of_the_cell_muB": 0.0, "highest_filled_and_lowest_empty_level_on_the_mesh_from_the_vacuum_eV": [-2.9, -1.57]}, "heaped": {"moment_of_the_cell_muB": 0.0, "highest_filled_and_lowest_empty_level_on_the_mesh_from_the_vacuum_eV": [-3.15, -1.65]}, "clean slab": {"band_edges_from_the_vacuum_on_a_2x2_mesh_through_Gamma_eV": [-6.7, -0.61]}, "D3's_part_of_heaped_less_flat_which_can_jump_with_coordination_eV": 0.15}, "lone_adatom": {"binding_against_the_free_atom_eV": {"r²SCAN+rVV10": 0.94, "PBEsol": 1.27, "rev-vdW-DF2": 1.23, "HSE06+D3(BJ)": 1.02}, "in_r²SCAN+rVV10": {"each_atom's_nearest_in_the_slab_ang": ["N 2.25, N 2.27, H 2.46"], "heights_over_the_clean_slab's_highest_atom_but_H_ang": [0.55], "largest_move_of_a_slab_atom_but_H_ang": 0.57, "bader_charge_e": 0.13, "atoms'_Hirshfeld_moments_muB": [3.7], "moment_of_the_cell_muB": 4.0, "highest_filled_and_lowest_empty_level_on_the_mesh_from_the_vacuum_eV": [-2.48, -1.13]}}, "free_atom's_unpaired_electrons": {"r²SCAN+rVV10": 6.0, "PBEsol": 6.0, "rev-vdW-DF2": 6.0, "HSE06+D3(BJ)": 6.0}, "bulk_metal_cohesive_energy_eV": {"r²SCAN+rVV10": 8.35, "PBEsol": 9.14, "rev-vdW-DF2": 8.73}, "clean_slab_in_r²SCAN+rVV10": {"band_edges_from_the_vacuum_on_a_2x2_mesh_through_Gamma_eV": [-5.94, -0.5]}, "notes_on_the_results": {"doubts": ["Under the lone adatom, a slab atom over 4.5 Å away moved by 1.6 Å, so its energy may include a change of the surface itself.", "With 1 and 2 W a reacted structure lies lower in r²SCAN+rVV10, so the intact ones that the energies use are only metastable."]}, "run_times": ["relaxations with a learned potential, and not DFT, 6 runs (121 to 122 atoms): 1 to 8 s each on one shared H100.", "search for a cluster's structures on the learned potential PET-MAD-S v1.6.0, 2 runs (121 to 122 atoms): 599 to 1,034 s each on 8 vCPUs (AMD EPYC).", "search for a cluster's structures on the learned potential PET-OMat-S v1.0.0, 2 runs (121 to 122 atoms): 438 to 1,157 s each on 8 vCPUs (AMD EPYC, Intel Xeon).", "r²SCAN+rVV10 points of a first look at a cluster, in the DFT code, 15 runs (121 to 122 atoms): 264 to 786 s each on 8 vCPUs (AMD EPYC 9755, Intel Xeon).", "r²SCAN+rVV10 points of a first look at a cluster (first steps chosen on PET-MAD-S v1.6.0, corrected to them), in the DFT code, 6 runs (121 to 122 atoms): 332 to 1,301 s each on 8 vCPUs (AMD EPYC, Intel Xeon).", "r²SCAN+rVV10 points of a first look at a cluster (first steps chosen on PET-OMat-S v1.0.0, corrected to them), in the DFT code, 5 runs (121 to 122 atoms): 470 to 835 s each on 8 vCPUs (AMD EPYC 9755, Intel Xeon).", "r²SCAN+rVV10 points that relax a cluster (first steps chosen on PET-MAD-S v1.6.0, corrected to them), in the DFT code, 4 runs (121 to 122 atoms): 233 to 935 s each on 8 vCPUs (AMD EPYC 9755, Intel Xeon).", "r²SCAN+rVV10 points that relax a cluster, in the DFT code, 7 runs (121 to 122 atoms): 122 to 747 s each on 8 vCPUs (AMD EPYC 9755, Intel Xeon).", "r²SCAN+rVV10 points that relax a cluster, with the search for lower states (first steps chosen on PET-MAD-S v1.6.0, corrected to them), in the DFT code, 4 runs (121 to 122 atoms): 547 to 1,261 s each on 16 vCPUs (Intel Xeon, Intel Xeon 6975P-C).", "r²SCAN+rVV10 points that relax a cluster, with the search for lower states, in the DFT code, 2 runs (122 atoms): 538 to 576 s each on 16 vCPUs (Intel Xeon, Intel Xeon 6975P-C).", "PBEsol points that relax a cluster, with the search for lower states (first steps chosen on PET-MAD-S v1.6.0, corrected to them), in the DFT code (122 atoms): 733 s on 16 vCPUs (Intel Xeon).", "rev-vdW-DF2 points that relax a cluster, with the search for lower states (first steps chosen on PET-MAD-S v1.6.0, corrected to them), in the DFT code (122 atoms): 325 s on 16 vCPUs (AMD EPYC).", "HSE06+D3(BJ) single point of a cluster on its slab, with the search for lower states, in the DFT code, 3 runs (121 to 122 atoms): 890 to 1,781 s each on 32 vCPUs (AMD EPYC).", "r²SCAN+rVV10 single points of a cluster lifted off its slab, with the search for lower states, in the DFT code, 2 runs (2 atoms): 126 to 206 s each on 8 vCPUs (AMD EPYC 9755).", "PBEsol points that relax a cluster, with the search for lower states, in the DFT code (122 atoms): 771 s on 16 vCPUs (Intel Xeon).", "rev-vdW-DF2 points that relax a cluster, with the search for lower states, in the DFT code (122 atoms): 526 s on 16 vCPUs (AMD EPYC 9755).", "r²SCAN+rVV10 relaxation of a clean slab (120 atoms): 215 s on 16 vCPUs (AMD EPYC).", "test of whether clusters break a slab's bonds, on the learned potential PET-MAD-S v1.6.0 (124 atoms): 578 s on 4 vCPUs (AMD EPYC).", "test of whether clusters break a slab's bonds, on the learned potential PET-OMat-S v1.0.0 (124 atoms): 478 s on 4 vCPUs (AMD EPYC).", "drawing of a cluster's random starts, 14 runs (121 to 126 atoms): 2 to 3 s each on 4 vCPUs (AMD EPYC).", "r²SCAN+rVV10 points that relax a cluster (first steps chosen on PET-OMat-S v1.0.0, corrected to them), in the DFT code (121 atoms): 551 s on 8 vCPUs (Intel Xeon).", "r²SCAN+rVV10 points that relax a cluster, with the search for lower states (first steps chosen on PET-OMat-S v1.0.0, corrected to them), in the DFT code (121 atoms): 1,076 s on 16 vCPUs (Intel Xeon).", "PBEsol relaxation of a clean slab, 2 runs (120 atoms): 214 to 246 s each on 16 vCPUs (Intel Xeon).", "PBEsol points that relax a cluster, with the search for lower states (first steps chosen on PET-OMat-S v1.0.0, corrected to them), in the DFT code (121 atoms): 235 s on 16 vCPUs (AMD EPYC).", "rev-vdW-DF2 relaxation of a clean slab, 2 runs (120 atoms): 66 to 260 s each on 16 vCPUs (AMD EPYC, Intel Xeon).", "rev-vdW-DF2 points that relax a cluster, with the search for lower states (first steps chosen on PET-OMat-S v1.0.0, corrected to them), in the DFT code (121 atoms): 304 s on 16 vCPUs (Intel Xeon).", "r²SCAN+rVV10 single point of a clean slab, with the search for lower states, in the DFT code (120 atoms): 260 s on 16 vCPUs (Intel Xeon).", "r²SCAN+rVV10 states of a free atom in the DFT code (1 atoms): 43 s on 8 vCPUs (AMD EPYC).", "r²SCAN+rVV10 relaxation of a bulk metal in the DFT code (1 atoms): 11 s on 8 vCPUs (AMD EPYC).", "r²SCAN+rVV10 single point of a clean slab, for its band edges, in the DFT code (120 atoms): 12 s on 32 vCPUs (AMD EPYC).", "PBEsol single point of a clean slab, with the search for lower states, in the DFT code (120 atoms): 73 s on 16 vCPUs (AMD EPYC).", "PBEsol states of a free atom in the DFT code (1 atoms): 14 s on 8 vCPUs (AMD EPYC).", "PBEsol relaxation of a bulk metal in the DFT code (1 atoms): 8 s on 8 vCPUs (AMD EPYC).", "rev-vdW-DF2 single point of a clean slab, with the search for lower states, in the DFT code (120 atoms): 179 s on 16 vCPUs (Intel Xeon).", "rev-vdW-DF2 states of a free atom in the DFT code (1 atoms): 27 s on 8 vCPUs (AMD EPYC).", "rev-vdW-DF2 relaxation of a bulk metal in the DFT code (1 atoms): 9 s on 8 vCPUs (AMD EPYC).", "HSE06+D3(BJ) single point of a clean slab, with the search for lower states, in the DFT code (120 atoms): 1,652 s on 32 vCPUs (AMD EPYC 9755).", "HSE06+D3(BJ) states of a free atom in the DFT code (1 atoms): 36 s on 8 vCPUs (AMD EPYC).", "HSE06+D3(BJ) single point of a clean slab, for its band edges, in the DFT code (120 atoms): 156 s on 32 vCPUs (AMD EPYC 9755)."]}